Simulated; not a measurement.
{"property": "nucleation of a metal on a surface: a small cluster", "metal": "Re", "atoms": 3, "substrate": "Mo(110), with half a layer of O in threefold hollows (2×1)", "series": ["Re clusters on Mo(110), with half a layer of O in threefold hollows (2×1), by the number of atoms", "Clusters of 3 atoms on Mo(110), with half a layer of O in threefold hollows (2×1), by the metal", "Clusters of 3 Re atoms, by the substrate"], "slab": "The slab was cut from the bulk crystal, with 4 atomic layers. The lowest 2 are held at the bulk's places. Its cell has 72 atoms. The pattern of O is borrowed from W(110).", "method": "Plane-wave PAW DFT, with a dipole correction, a 3×3 k-mesh and 0.15 eV of Gaussian smearing, from which the energies are extrapolated to none. r²SCAN+rVV10 (cutoff 570 eV) chose the structures. RPBE (510 eV) and PBEsol (510 eV) relaxed those again wherever they give a value, with no wider search. All are on r²SCAN+rVV10's lattice. In the DFT code each final energy had a search for lower electronic states with collinear spins, which doesn't try every magnetic order. There is no spin–orbit, zero-point or thermal term, and no vibrations were calculated. The free atom is in each method's lowest state, which needn't be the real atom's.", "search": "The learned potentials PET-MAD-S v1.6.0 and PET-OMat-S v1.0.0 (with D3) and a third one relaxed 594 random, grown and altered starts, some of them as deep as the lone adatom, and any that split or came within 4.3 Å of its periodic image was dropped. r²SCAN+rVV10 at 450 eV on a 2×2 k-mesh shifted off Γ began to relax 11 of their low structures, and went on with 1, of which 1 had the full settings. A potential also chose some of the relaxations' steps, but every structure here ends on DFT's own forces (at most 0.06 eV/Å, or 0.08 in the other relaxed methods). The lone adatom was relaxed from a structure that another search had found. In RPBE the lone adatom is a lower one, at another site or spin than the one that is printed, from a separate search for its diffusion in the same cell. The clusters had no such search, so that is left out of the agreement on the binding's sign.", "definitions": "On the learned potentials most of this metal's clusters break bonds of this surface, so flat and heaped ones aren't compared. The energies are of the lowest structure that was met by relaxing clusters onto the surface, and include any reaction, so the binding against free atoms is only a lower bound. A positive binding is a gain.", "known_errors": "This method missed our own marks against measurements. In r²SCAN+rVV10, dimers' binding on metals had a median error of 47% (0.09 eV; always guessing the measured median gives 34%), too strong in 6 of 14, with the right sign in 10 of 11 changes over 0.1 eV. Lone atoms' binding, nearly all on metals, had a median error of 26% (0.53 eV; always guessing the measured median gives 15%), too strong in 21 of 26, with the right sign in 48 of 62 changes over 0.1 eV. Whether the flat cluster of six is the lower gave the observed wetting in 50 of 59 pairs, and wrongly said 'wets' in 9 and 'does not wet' in 0, while guessing that metals alone are wetted gets 50. No nitride, silica or passivated face was among these. A search of twice the effort from another seed, on 5 random pairs of this sort, ended over 0.1 eV lower for 3 of 10 structures and as much higher for 1 (by at most 0.6 eV, or 4% of that one's binding against free atoms).", "doubts": ["Some of these results are doubtful; see the notes after them."], "energies_eV": {"binding per atom, against lone adatoms": {"r²SCAN+rVV10": 0.88, "RPBE": 0.81, "PBEsol": 0.85}, "energy per atom over the bulk metal": {"r²SCAN+rVV10": 1.75, "RPBE": 1.49, "PBEsol": 1.73}, "binding per atom, against free atoms": {"r²SCAN+rVV10": 6.21, "RPBE": 5.55, "PBEsol": 7.06}}, "agreement_on_the_sign": {"binding per atom, against lone adatoms": "all 2 methods agree"}, "structures_in_r²SCAN+rVV10": {"surface_cell_ang": [[10.89, 0.0], [-3.63, 10.27]], "lowest": {"shape": "planar", "distances_between_neighbours_ang": [2.42, 2.72], "each_atom's_nearest_in_the_slab_ang": ["O 1.82, O 1.88", "O 1.90, O 1.99", "Mo 2.35, Mo 2.53"], "heights_over_the_clean_slab's_highest_atom_but_H_ang": [1.04, 0.71, 0.82], "slab_bonds_parted": {"Mo–O": 5}, "largest_move_of_a_slab_atom_but_H_ang": 2.25, "bader_charge_e": 0.97, "atoms'_Hirshfeld_moments_muB": [0.0, 0.0, 0.0], "moment_of_the_cell_muB": 0.0, "work_function_eV": 4.7, "binding_within_the_cluster_lifted_off_and_frozen_eV": 4.47, "binding_of_that_frozen_cluster_to_the_slab_eV": 14.15, "distance_to_its_periodic_image_ang": 7.6, "atoms_from_its_middle_ang": ["Re -0.43 -0.75 0.18", "Re -1.55 1.71 -0.15", "Re 1.97 -0.97 -0.04"], "nearest_slab_atoms_ang": ["O -1.26 -2.36 0.08", "O -1.05 0.61 1.32", "O -1.88 3.60 -0.70", "Mo 1.29 -2.34 -1.82", "Mo -2.40 0.30 -2.00", "Mo -0.45 2.87 -2.09", "Mo 2.96 0.37 -1.95", "Mo 0.34 0.34 -1.98", "Mo -3.35 2.86 -2.01", "Mo -1.57 -2.27 -1.93", "Mo 3.88 -2.24 -1.97", "O 4.48 1.15 -0.82"]}}, "lone_adatom": {"binding_against_the_free_atom_eV": {"r²SCAN+rVV10": 5.33, "RPBE": 4.75, "PBEsol": 6.21}, "in_r²SCAN+rVV10": {"each_atom's_nearest_in_the_slab_ang": ["Mo 2.32, Mo 2.32"], "heights_over_the_clean_slab's_highest_atom_but_H_ang": [0.63], "slab_bonds_parted": {"Mo–O": 4}, "largest_move_of_a_slab_atom_but_H_ang": 1.2, "bader_charge_e": -0.34, "atoms'_Hirshfeld_moments_muB": [0.0], "moment_of_the_cell_muB": 0.0, "work_function_eV": 4.72}}, "free_atom's_unpaired_electrons": {"r²SCAN+rVV10": 5.0, "RPBE": 5.0, "PBEsol": 5.0}, "bulk_metal_cohesive_energy_eV": {"r²SCAN+rVV10": 7.96, "RPBE": 7.05, "PBEsol": 8.79}, "clean_slab_in_r²SCAN+rVV10": {"work_function_eV": 5.16}, "other_runs": "Those of the lone adatom, the clean slab and the other references are in this pair's record of two atoms, and each smaller cluster's in its own.", "notes_on_the_results": {"doubts": ["Under the lone adatom, a slab atom over 4.5 Å away moved by 1.2 Å, so its energy may include a change of the surface itself.", "On the learned potentials, bonds of the slab parted under 100% of the clusters of four that were let down on it. Such structures are many, so a lower one may well have been missed, for the lone adatom too."]}, "run_times": ["relaxations with a learned potential, and not DFT, 2 runs (75 atoms): 14 to 31 s each on one shared H100.", "search for a cluster's structures on the learned potential PET-MAD-S v1.6.0 (75 atoms): 959 s on 8 vCPUs (AMD EPYC).", "search for a cluster's structures on the learned potential PET-OMat-S v1.0.0 (75 atoms): 1,063 s on 8 vCPUs (Intel Xeon).", "r²SCAN+rVV10 points of a first look at a cluster, in the DFT code (75 atoms): 17 s on one H100.", "r²SCAN+rVV10 points of a first look at a cluster (first steps chosen on PET-MAD-S v1.6.0, corrected to them), in the DFT code, 6 runs (75 atoms): 23 to 36 s each on one H100.", "r²SCAN+rVV10 points of a first look at a cluster (first steps chosen on PET-OMat-S v1.0.0, corrected to them), in the DFT code, 4 runs (75 atoms): 22 to 55 s each on one H100.", "r²SCAN+rVV10 points that relax a cluster, with the search for lower states (first steps chosen on PET-MAD-S v1.6.0, corrected to them), in the DFT code (75 atoms): 63 s on one H100.", "search for a cluster's structures at the lone adatom's depth, on the learned potential PET-MAD-S v1.6.0, 2 runs (75 atoms): 91 to 145 s each on 16 vCPUs (AMD EPYC, Intel Xeon).", "search for a cluster's structures at the lone adatom's depth, on the learned potential PET-OMat-S v1.0.0, 2 runs (75 atoms): 150 to 180 s each on 16 vCPUs (Intel Xeon).", "RPBE points that relax a cluster, with the search for lower states (first steps chosen on PET-MAD-S v1.6.0, corrected to them), in the DFT code (75 atoms): 35 s on one H100.", "PBEsol points that relax a cluster, with the search for lower states (first steps chosen on PET-MAD-S v1.6.0, corrected to them), in the DFT code (75 atoms): 35 s on one H100.", "r²SCAN+rVV10 single points of a cluster lifted off its slab, with the search for lower states, in the DFT code (3 atoms): 23 s on one H100."]}